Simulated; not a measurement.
{"material": "I-42m Zr₃GeO₈(101) on P31c Si₃N₄(10-10)", "family": "junctions of semiconductors and insulators", "design": {"substrate": "Si3N4 P31c", "film": "Zr3GeO8", "fit": 1}, "method": "One abrupt interface between two stoichiometric slabs in vacuum, at 0 K, with the film strained to the substrate. Indices are on the axes of each space group's standard setting. Each crystal was relaxed beforehand in r²SCAN+rVV10 in VASP. The learned potential PET-MAD ranked its faces and endings, and with D3 chose the arrangement, and but for magnetic metals and some other magnets set the film's thinning and inner displacements and each slab's far face, which DFT holds as they are. r²SCAN+rVV10 in our DFT code (PAW, 480 eV, dipole correction) relaxed up to 6 Å on each side of the interface, and the same atoms of each slab alone, for up to three pairs of endings. The values are those of the pair with the highest work of separation less the cost of its two cuts, which is the potential's less what the bare slabs gain in DFT. Band edges are those of the unstrained bulk crystals in HSE06, plus any spin–orbit shift from r²SCAN in VASP, lined up by the atoms' potentials in each slab's middle, and followed to the interface along any field there.", "check_against_measurements": {"summary": "The valence offsets were compared with published measurements on 103 pairs, whatever face was measured, and the conduction offsets on 40, many of them derived from measured gaps. They were 0.91 and 0.93 eV off (root mean square). Half of the valence offsets were within 0.38 eV, but 19 missed by over 1 eV, and the worst by 3.9 eV. Sorted afterwards, those with a face that is said to be made neutral by a partly filled plane, or with a warning of a field, did no better than predicting no change, and those with a gap of over 6 eV were about 1.2 eV off. The work and the dipole are unchecked. About a fifth of the library was added after this comparison: most of its magnets, ordered alloys and semimetals, every crystal of over 24 atoms, and those with Pr, Nd or a noble gas.", "properties": {"valence offset": {"bar": "missed, with a mean error in a change of 0.92 eV, against a bar of 0.35 and 1.76 for predicting no change", "least_change_taken_as_resolved": "0.95 eV"}, "conduction offset": {"bar": "missed, with a mean error in a change of 0.70 eV, against a bar of 0.35 and 1.42 for predicting no change", "least_change_taken_as_resolved": "0.95 eV"}}}, "known_limit": "Our DFT code often warns that a k-mesh, which is shifted off Γ, lacks the crystal's symmetry. For 107 bulk crystals with that warning, the HSE06 gaps were within 0.1 eV of VASP's. Its effect on the slabs is untested.", "warnings": ["Only those faces of Si₃N₄ that have small cells were tried, so it may have one of lower energy.", "Nothing tests how far the two crystals would react in time, or whether this interface could be grown. Other faces, endings or oxygen contents can give very different values."], "caution": "Some of these results are doubtful; see the notes after them.", "substrate": {"formula": "Si3N4", "space_group": "P31c", "lattice_lengths_A": [7.744, 7.744, 5.614], "face": "(10-10)", "cells_in_the_ending": 1, "outer_planes_before_relaxing": "Si, SiN at 0.7 Å, N₄ at 1.2 Å, Si at 1.7 Å (the cut goes through a plane of Si₂, and leaves it partly filled, with Si)", "on_the_relaxed_bare_face": "each element's outermost atom lies at a depth of 0.0 Å for Si and 0.1 Å for N", "hse06_gap_eV": 6.14, "r2scan_rvv10_gap_without_spin_orbit_coupling_eV": 5.31, "spin_orbit_coupling_included": false, "bare_ionisation_energy_eV": 6.66, "bare_electron_affinity_eV": 0.52}, "film": {"formula": "Zr3GeO8", "space_group": "I-42m", "lattice_lengths_A": [5.009, 5.009, 10.454], "face": "(101)", "cells_in_the_ending": 1, "outer_planes_before_relaxing": "O, ZrO at 0.6 Å, ZrO at 1.5 Å, O at 1.8 Å (the cut goes through a plane of O₂, and leaves it partly filled, with O)", "on_the_relaxed_bare_face": "each element's outermost atom lies at a depth of 0.0 Å for O, 0.8 Å for Zr and 3.9 Å for Ge", "note": "The lattice lengths are the unstrained crystal's, and the bare levels the strained film's.", "hse06_gap_eV": 5.72, "r2scan_rvv10_gap_without_spin_orbit_coupling_eV": 4.58, "spin_orbit_coupling_included": true, "bare_ionisation_energy_eV": 8.64, "bare_electron_affinity_eV": 2.92}, "fit": "3 cells of Zr₃GeO₈(101) on 2 of Si₃N₄(10-10), with [1-3-1] along [1-213], in 86.9 Å² and 312 atoms; the film is strained by +3.1% and −3.1% in the plane and +0.4% along its normal", "values": {"valence_offset_eV": -1.77, "conduction_offset_eV": -2.19, "work_of_separation_J_per_m2": 2.62, "shortest_distance_across_A": 1.57, "interface_dipole_eV": 0.21, "alignment": "staggered (type II), with the lower conduction edge in Zr₃GeO₈ and the higher valence edge in Si₃N₄"}, "standard_errors": {"work_of_separation_J_per_m2": 0.08, "valence_offset_eV": 0.15, "conduction_offset_eV": 0.15, "interface_dipole_eV": 0.34, "shortest_distance_across_A": 0.01}, "definitions": {"valence_offset_eV": "The film's valence edge less the substrate's.", "conduction_offset_eV": "The film's conduction edge less the substrate's.", "work_of_separation_J_per_m2": "The energy to part the interface into two relaxed slabs, with the film still strained.", "shortest_distance_across_A": "The shortest distance between an atom of the substrate and one of the film.", "interface_dipole_eV": "How far joining raises the film's levels against the substrate's, from where a common vacuum level puts them.", "standard_errors": "Rough allowances for tied endings, a field in a slab, charge in r²SCAN's bands or a semimetal's gap on the k-mesh. They aren't statistical, and leave out the method's own error."}, "search": ["the learned potential PET-MAD, with D3's dispersion, relaxed 120 placings of 6 pairs of endings, and has a work of separation of 2.68 J/m² for this one", "Si₃N₄ ends, before relaxing and in one cell of its face, in Si, SiN at 0.7 Å, N₄ at 1.2 Å, Si at 1.7 Å (the cut goes through a plane of Si₂, and leaves it partly filled, with Si)", "Zr₃GeO₈ ends, before relaxing and in one cell of its face, in O, ZrO at 0.6 Å, ZrO at 1.5 Å, O at 1.8 Å (the cut goes through a plane of O₂, and leaves it partly filled, with O)"], "other_endings": ["in the same DFT with Zr₃GeO₈ ending in ZrO, O₂ at 0.8 Å, Ge at 1.4 Å, O₂ at 2.0 Å, which ranks 0.03 J/m² behind: valence offset −1.46 eV, conduction offset −1.89 eV, dipole −0.48 eV and work of separation 2.46 J/m², with a bare ionisation energy of 7.64 eV for Zr₃GeO₈ and O–Si nearest across (its joined cell's furthest atom, of Zr, moved 1.57 Å; less sure, for a field in a slab, states deep in a bare slab's gap, a rearranged joined cell and the start of a reaction or of mixing)", "in the same DFT with Zr₃GeO₈ ending in ZrO, O at 0.3 Å, ZrO at 1.2 Å, O₂ at 1.8 Å, which ranks 0.25 J/m² behind: valence offset −1.97 eV, conduction offset −2.40 eV, dipole −0.94 eV and work of separation 2.25 J/m², with a bare ionisation energy of 7.69 eV for Zr₃GeO₈ and O–Si nearest across (its joined cell's furthest atom, of Si, moved 1.29 Å; less sure, for a field in a slab, states deep in a bare slab's gap, a rearranged joined cell and the start of a reaction or of mixing)", "another pair of endings ties with the first, in this ranking or in the potential's alone, so its values could have come first"], "bonding": "shortest distance across 1.57 Å (O–Si, the film's atom first); contacts within 1.17 times their covalent radii and 0.7 Å of both atoms' shortest: O–Si 3.5 per nm² at 1.57–1.63 Å, Zr–N 4.6 per nm² at 2.13–2.41 Å", "structure": {"cell_A": [[5.614, 7.744, 0.0], [-5.614, 7.744, 0.0], [0.0, 0.0, 51.84]], "symbols": "Si Si N N N N N Si Si Si Si N N N N N N Si Si Si Si N N N N N Si Si Si Si N N N N N Si Si Si Si N N N N N N Si Si Si Si N N N N N Si Si Si Si N N N N N Si Si Si Si N N N N N N Si Si Si Si N N N N N Si Si Si Si N N N N N Si Si Si Si N N N N N N Si Si Si Si N N N N N Si Si Si Si N N N N N Si Si Si Si N N N N N N Si Si Si Si N N N N N Si Si Si Si N N N N N Si Si Si Si N N N N N N Si Si Si Si N N N N N Si Si O Ge O O Zr O O Zr O O Zr O O Ge O O Zr O O Zr O O Zr O O Ge O O Zr O O Zr O O Zr O O Ge O O Zr O O Zr O O Zr O O Ge O O Zr O O Zr O O Zr O O Ge O O Zr O O Zr O O Zr O O Ge O O Zr O O Zr O O Zr O O Ge O O Zr O O Zr O O Zr O O Ge O O Zr O O Zr O O Zr O O Ge O O Zr O O Zr O O Zr O O Ge O O Zr O O Zr O O Zr O O Ge O O Zr O O Zr O O Zr O", "substrate_atoms": 168, "positions_from_the_learned_potential_A": [[-0.04, 8.5, 6.7], [-2.97, 10.08, 7.32], [-4.02, 8.8, 6.84], [-1.34, 9.38, 7.17], [2.19, 3.83, 6.98], [0.08, 6.88, 7.19], [2.95, 6.31, 7.55], [1.68, 7.31, 7.8], [4.45, 6.42, 8.31], [-1.21, 9.33, 8.99], [2.66, 4.72, 8.29], [-1.27, 12.6, 8.99], [-2.72, 10.05, 9.14], [1.59, 7.73, 9.47], [4.46, 7.7, 9.49], [0.17, 2.43, 9.48], [1.47, 4.97, 9.61], [-0.03, 11.85, 9.92], [-4.01, 9.36, 10.0], [1.62, 6.41, 10.56], [4.44, 7.4, 11.16], [0.22, 6.51, 11.58], [3.02, 6.5, 11.55], [-0.32, 11.62, 11.65], [-4.08, 9.43, 11.73], [-1.28, 8.9, 12.03], [-0.0, 10.05, 12.3], [-0.0, 12.97, 12.68], [-2.81, 9.09, 12.85], [2.81, 6.17, 13.23], [1.53, 5.03, 13.5], [-1.28, 13.3, 13.81], [2.49, 7.74, 13.89], [0.22, 2.66, 13.99], [-2.59, 10.37, 14.01], [1.64, 3.56, 14.42], [-1.17, 10.3, 15.0], [-1.17, 13.24, 15.54], [-2.81, 7.97, 15.57], [-1.28, 8.77, 15.82], [3.02, 6.32, 16.1], [1.64, 3.87, 16.12], [-1.16, 11.62, 16.12], [0.22, 6.32, 16.14], [-4.08, 8.77, 16.43], [-0.0, 7.97, 16.67], [1.64, 5.5, 16.7], [1.64, 2.56, 17.24], [-1.17, 11.3, 17.82], [0.22, 2.63, 18.23], [-2.59, 10.41, 18.25], [-0.32, 7.74, 18.36], [1.53, 5.56, 18.43], [-1.28, 12.77, 18.74], [-0.0, 13.92, 19.01], [-0.0, 9.09, 19.39], [2.81, 5.22, 19.56], [-2.81, 10.05, 19.94], [-4.08, 8.9, 20.21], [-1.28, 9.44, 20.49], [2.46, 3.88, 20.61], [0.21, 6.53, 20.69], [3.03, 6.5, 20.68], [1.65, 7.41, 21.12], [4.45, 6.38, 21.68], [-1.16, 9.44, 22.21], [2.74, 4.13, 22.34], [-1.31, 12.65, 22.58], [-2.61, 10.2, 22.75], [-3.99, 7.68, 22.76], [-1.18, 7.83, 22.81], [0.16, 2.38, 23.05], [1.58, 4.94, 23.35], [-0.02, 11.89, 23.53], [-3.94, 9.31, 23.27], [1.68, 6.54, 24.06], [4.47, 7.37, 24.38], [0.11, 6.38, 24.74], [2.94, 6.96, 25.18], [-0.32, 11.51, 25.19], [-4.08, 9.37, 25.01], [-1.28, 8.77, 25.62], [0.07, 9.97, 25.74], [-3.04, 8.35, 25.81], [-0.04, 0.75, 6.7], [2.64, 10.08, 7.32], [1.6, 8.8, 6.84], [4.28, 9.38, 7.17], [2.19, 11.58, 6.98], [0.08, 14.63, 7.19], [-2.66, 6.31, 7.55], [-3.93, 7.31, 7.8], [-1.16, 6.42, 8.31], [4.41, 9.33, 8.99], [-2.96, 4.72, 8.29], [-1.27, 4.86, 8.99], [2.89, 10.05, 9.14], [-4.03, 7.73, 9.47], [-1.15, 7.7, 9.49], [0.17, 10.17, 9.48], [1.47, 12.72, 9.61], [-0.03, 4.11, 9.92], [1.6, 9.36, 10.0], [-4.0, 6.41, 10.56], [-1.17, 7.4, 11.16], [0.22, 14.25, 11.58], [-2.6, 6.5, 11.55], [-0.32, 3.87, 11.65], [1.53, 9.43, 11.73], [4.34, 8.9, 12.03], [-0.0, 2.3, 12.3], [-0.0, 5.22, 12.68], [2.81, 9.09, 12.85], [-2.81, 6.17, 13.23], [1.53, 12.77, 13.5], [-1.28, 5.56, 13.81], [-3.12, 7.74, 13.89], [0.22, 10.41, 13.99], [3.02, 10.37, 14.01], [1.64, 11.3, 14.42], [-1.17, 2.56, 15.0], [-1.17, 5.5, 15.54], [2.81, 7.97, 15.57], [4.34, 8.77, 15.82], [-2.59, 6.32, 16.1], [1.64, 11.62, 16.12], [-1.16, 3.87, 16.12], [0.22, 14.07, 16.14], [1.53, 8.77, 16.43], [-0.0, 0.22, 16.67], [-3.97, 5.5, 16.7], [1.64, 10.3, 17.24], [-1.17, 3.56, 17.82], [0.22, 10.37, 18.23], [3.02, 10.41, 18.25], [5.3, 7.74, 18.36], [1.53, 13.3, 18.43], [-1.28, 5.03, 18.74], [-0.0, 6.17, 19.01], [-0.0, 1.35, 19.39], [-2.81, 5.22, 19.56], [2.81, 10.05, 19.94], [1.53, 8.9, 20.21], [4.36, 9.47, 20.51], [2.53, 11.63, 20.61], [0.23, 14.23, 20.67], [-2.57, 6.51, 20.69], [-3.97, 7.4, 21.09], [-1.17, 6.48, 21.73], [-1.17, 1.64, 22.24], [-2.77, 4.12, 22.32], [-1.3, 5.03, 22.7], [3.02, 10.2, 22.77], [1.65, 7.75, 22.78], [4.41, 7.72, 22.71], [0.19, 10.28, 22.79], [1.56, 12.6, 23.19], [-0.1, 4.81, 23.99], [1.58, 9.4, 23.26], [-4.05, 6.39, 23.96], [-1.18, 7.41, 24.5], [0.08, 14.08, 24.77], [-2.75, 6.84, 25.0], [-0.51, 3.82, 25.36], [1.47, 9.31, 24.97], [4.42, 8.89, 25.15], [-0.05, 2.3, 24.83], [2.86, 8.7, 25.75], [-0.71, 12.95, 45.14], [-1.68, 11.87, 44.22], [-3.36, 7.2, 44.05], [1.55, 12.37, 43.9], [0.44, 8.76, 43.58], [-1.4, 10.25, 43.65], [-1.23, 7.66, 42.64], [-3.15, 8.84, 42.47], [0.7, 10.39, 42.13], [1.09, 12.94, 41.48], [-0.76, 11.41, 41.15], [-1.98, 9.78, 40.85], [-2.77, 7.28, 40.65], [1.53, 8.83, 40.12], [0.27, 9.93, 39.52], [-0.55, 12.44, 39.44], [-1.76, 8.9, 38.95], [-3.69, 5.18, 38.73], [-3.26, 7.84, 38.03], [0.49, 11.44, 37.83], [-1.37, 10.44, 37.64], [-0.94, 7.78, 36.95], [-2.88, 11.48, 36.69], [1.54, 12.42, 36.23], [0.73, 9.9, 36.16], [-0.56, 8.83, 35.56], [-1.83, 9.93, 34.98], [-2.64, 7.28, 34.9], [1.76, 11.48, 34.42], [-0.18, 12.92, 34.19], [0.26, 10.43, 33.5], [-1.6, 11.44, 33.3], [-3.47, 10.44, 33.11], [-3.05, 7.75, 32.36], [0.64, 8.87, 32.18], [-0.49, 12.41, 31.76], [-1.34, 9.91, 31.61], [-2.62, 8.83, 31.02], [1.66, 12.58, 30.45], [0.88, 9.84, 30.28], [-0.34, 11.51, 29.96], [-2.09, 7.7, 29.72], [-1.76, 10.36, 28.94], [-3.97, 6.3, 28.65], [0.39, 12.35, 28.26], [0.35, 9.86, 27.34], [-1.24, 8.71, 27.99], [-3.15, 8.15, 27.41], [-0.71, 7.79, 45.14], [-1.68, 6.71, 44.22], [2.25, 9.78, 44.05], [1.55, 7.2, 43.9], [0.44, 3.6, 43.58], [-1.4, 5.08, 43.65], [-1.23, 2.5, 42.64], [2.47, 11.42, 42.47], [0.7, 5.22, 42.13], [1.09, 7.78, 41.48], [-0.76, 6.24, 41.15], [-1.98, 4.62, 40.85], [2.84, 9.86, 40.65], [1.53, 3.66, 40.12], [0.27, 4.77, 39.52], [-0.55, 7.28, 39.44], [-1.76, 3.74, 38.95], [1.92, 7.76, 38.73], [2.36, 10.43, 38.03], [0.49, 6.27, 37.83], [-1.37, 5.28, 37.64], [-0.94, 2.62, 36.95], [-2.88, 6.32, 36.69], [1.54, 7.26, 36.23], [0.73, 4.74, 36.16], [-0.56, 3.67, 35.56], [-1.83, 4.77, 34.98], [2.97, 9.86, 34.9], [1.76, 6.32, 34.42], [-0.18, 7.76, 34.19], [0.26, 5.26, 33.5], [-1.6, 6.27, 33.3], [-3.47, 5.28, 33.11], [2.57, 10.35, 32.31], [0.67, 3.72, 32.21], [-0.52, 7.24, 31.71], [-1.39, 4.83, 31.47], [-2.67, 3.72, 30.97], [1.68, 7.24, 30.51], [0.92, 4.65, 30.42], [-0.32, 6.19, 29.88], [3.47, 10.54, 29.52], [-2.03, 5.41, 28.4], [2.04, 8.8, 28.91], [0.32, 7.58, 28.49], [0.45, 5.01, 28.04], [-1.02, 3.86, 27.51], [2.94, 9.44, 27.18], [-0.71, 2.62, 45.14], [3.93, 9.29, 44.22], [2.25, 4.61, 44.05], [-4.06, 9.78, 43.9], [0.44, 13.92, 43.58], [4.21, 7.66, 43.65], [-1.23, 12.83, 42.64], [2.47, 6.26, 42.47], [-4.92, 7.8, 42.13], [1.09, 2.62, 41.48], [-0.76, 1.08, 41.15], [3.64, 7.2, 40.85], [2.84, 4.7, 40.65], [-4.08, 6.25, 40.12], [0.27, 15.1, 39.52], [-0.55, 2.11, 39.44], [3.85, 6.32, 38.95], [-3.69, 10.34, 38.73], [2.36, 5.26, 38.03], [0.49, 1.11, 37.83], [4.24, 7.86, 37.64], [-0.94, 12.94, 36.95], [2.74, 8.9, 36.69], [-4.07, 9.84, 36.23], [-4.88, 7.32, 36.16], [-0.56, 14.0, 35.56], [3.78, 7.35, 34.98], [2.97, 4.69, 34.9], [-3.86, 8.9, 34.42], [-0.18, 2.6, 34.19], [-5.35, 7.84, 33.5], [4.01, 8.86, 33.3], [2.14, 7.86, 33.11], [2.58, 5.17, 32.44], [0.66, 14.09, 32.15], [-0.56, 2.12, 31.66], [4.28, 7.26, 31.74], [3.02, 6.23, 31.07], [-3.88, 9.91, 30.42], [-4.79, 7.31, 30.24], [-0.33, 1.26, 29.82], [3.48, 5.04, 29.83], [3.77, 7.91, 29.19], [2.03, 3.84, 28.76], [0.29, 2.48, 28.25], [0.21, 14.65, 27.45], [-0.79, 13.06, 26.64], [3.1, 4.54, 27.22]], "relaxed_positions_A": [[-0.04, 8.5, 6.7], [-2.97, 10.08, 7.32], [-4.02, 8.8, 6.84], [-1.34, 9.38, 7.17], [2.19, 3.83, 6.98], [0.08, 6.88, 7.19], [2.95, 6.31, 7.55], [1.68, 7.31, 7.8], [4.45, 6.42, 8.31], [-1.21, 9.33, 8.99], [2.66, 4.72, 8.29], [-1.27, 12.6, 8.99], [-2.72, 10.05, 9.14], [1.59, 7.73, 9.47], [4.46, 7.7, 9.49], [0.17, 2.43, 9.48], [1.47, 4.97, 9.61], [-0.03, 11.85, 9.92], [-4.01, 9.36, 10.0], [1.62, 6.41, 10.56], [4.44, 7.4, 11.16], [0.22, 6.51, 11.58], [3.02, 6.5, 11.55], [-0.32, 11.62, 11.65], [-4.08, 9.43, 11.73], [-1.28, 8.9, 12.03], [-0.0, 10.05, 12.3], [-0.0, 12.97, 12.68], [-2.81, 9.09, 12.85], [2.81, 6.17, 13.23], [1.53, 5.03, 13.5], [-1.28, 13.3, 13.81], [2.49, 7.74, 13.89], [0.22, 2.66, 13.99], [-2.59, 10.37, 14.01], [1.64, 3.56, 14.42], [-1.17, 10.3, 15.0], [-1.17, 13.24, 15.54], [-2.81, 7.97, 15.57], [-1.28, 8.77, 15.82], [3.02, 6.32, 16.1], [1.64, 3.87, 16.12], [-1.16, 11.62, 16.12], [0.22, 6.32, 16.14], [-4.08, 8.77, 16.43], [-0.0, 7.97, 16.67], [1.64, 5.5, 16.7], [1.64, 2.56, 17.24], [-1.17, 11.3, 17.82], [0.22, 2.63, 18.23], [-2.59, 10.41, 18.25], [-0.32, 7.74, 18.36], [1.53, 5.56, 18.43], [-1.28, 12.77, 18.74], [-0.0, 13.92, 19.01], [-0.0, 9.09, 19.39], [2.81, 5.22, 19.56], [-2.81, 10.05, 19.94], [-4.08, 8.9, 20.21], [-1.28, 9.44, 20.5], [2.48, 3.88, 20.62], [0.21, 6.52, 20.7], [3.03, 6.49, 20.69], [1.64, 7.41, 21.11], [4.44, 6.39, 21.69], [-1.17, 9.43, 22.23], [2.76, 4.11, 22.33], [-1.31, 12.65, 22.6], [-2.61, 10.2, 22.78], [-3.99, 7.69, 22.78], [-1.18, 7.82, 22.82], [0.13, 2.36, 23.12], [1.57, 4.91, 23.31], [-0.01, 11.88, 23.52], [-3.95, 9.31, 23.31], [1.67, 6.5, 24.01], [4.48, 7.37, 24.4], [0.12, 6.34, 24.73], [2.95, 6.86, 25.12], [-0.28, 11.53, 25.2], [-4.1, 9.35, 25.07], [-1.27, 8.77, 25.64], [0.06, 9.97, 25.74], [-3.02, 8.33, 25.85], [-0.04, 0.75, 6.7], [2.64, 10.08, 7.32], [1.6, 8.8, 6.84], [4.28, 9.38, 7.17], [2.19, 11.58, 6.98], [0.08, 14.63, 7.19], [-2.66, 6.31, 7.55], [-3.93, 7.31, 7.8], [-1.16, 6.42, 8.31], [4.41, 9.33, 8.99], [-2.96, 4.72, 8.29], [-1.27, 4.86, 8.99], [2.89, 10.05, 9.14], [-4.03, 7.73, 9.47], [-1.15, 7.7, 9.49], [0.17, 10.17, 9.48], [1.47, 12.72, 9.61], [-0.03, 4.11, 9.92], [1.6, 9.36, 10.0], [-4.0, 6.41, 10.56], [-1.17, 7.4, 11.16], [0.22, 14.25, 11.58], [-2.6, 6.5, 11.55], [-0.32, 3.87, 11.65], [1.53, 9.43, 11.73], [4.34, 8.9, 12.03], [-0.0, 2.3, 12.3], [-0.0, 5.22, 12.68], [2.81, 9.09, 12.85], [-2.81, 6.17, 13.23], [1.53, 12.77, 13.5], [-1.28, 5.56, 13.81], [-3.12, 7.74, 13.89], [0.22, 10.41, 13.99], [3.02, 10.37, 14.01], [1.64, 11.3, 14.42], [-1.17, 2.56, 15.0], [-1.17, 5.5, 15.54], [2.81, 7.97, 15.57], [4.34, 8.77, 15.82], [-2.59, 6.32, 16.1], [1.64, 11.62, 16.12], [-1.16, 3.87, 16.12], [0.22, 14.07, 16.14], [1.53, 8.77, 16.43], [-0.0, 0.22, 16.67], [-3.97, 5.5, 16.7], [1.64, 10.3, 17.24], [-1.17, 3.56, 17.82], [0.22, 10.37, 18.23], [3.02, 10.41, 18.25], [5.3, 7.74, 18.36], [1.53, 13.3, 18.43], [-1.28, 5.03, 18.74], [-0.0, 6.17, 19.01], [-0.0, 1.35, 19.39], [-2.81, 5.22, 19.56], [2.81, 10.05, 19.94], [1.53, 8.9, 20.21], [4.36, 9.47, 20.53], [2.53, 11.63, 20.62], [0.22, 14.24, 20.68], [-2.58, 6.51, 20.7], [-3.98, 7.4, 21.1], [-1.18, 6.47, 21.73], [-1.18, 1.64, 22.26], [-2.78, 4.11, 22.32], [-1.32, 5.01, 22.69], [3.01, 10.2, 22.8], [1.65, 7.75, 22.78], [4.42, 7.73, 22.74], [0.19, 10.27, 22.83], [1.55, 12.61, 23.2], [-0.09, 4.77, 23.94], [1.58, 9.39, 23.29], [-4.05, 6.4, 23.98], [-1.17, 7.39, 24.51], [0.11, 14.12, 24.84], [-2.74, 6.83, 25.03], [-0.47, 3.83, 25.36], [1.47, 9.29, 25.02], [4.36, 8.87, 25.25], [-0.09, 2.25, 24.89], [2.78, 8.5, 25.77], [-0.73, 13.0, 45.26], [-1.7, 11.92, 44.35], [-3.38, 7.24, 44.18], [1.53, 12.41, 44.03], [0.43, 8.81, 43.71], [-1.42, 10.29, 43.78], [-1.25, 7.71, 42.76], [-3.16, 8.89, 42.6], [0.68, 10.43, 42.25], [1.07, 12.99, 41.61], [-0.78, 11.45, 41.28], [-1.99, 9.83, 40.97], [-2.79, 7.33, 40.78], [1.51, 8.88, 40.24], [0.25, 9.98, 39.64], [-0.56, 12.49, 39.56], [-1.78, 8.95, 39.08], [-3.71, 5.23, 38.85], [-3.27, 7.89, 38.16], [0.48, 11.49, 37.96], [-1.39, 10.49, 37.77], [-0.96, 7.83, 37.07], [-2.89, 11.53, 36.82], [1.52, 12.47, 36.35], [0.71, 9.95, 36.28], [-0.58, 8.88, 35.69], [-1.85, 9.98, 35.11], [-2.66, 7.32, 35.02], [1.74, 11.53, 34.54], [-0.19, 12.97, 34.32], [0.24, 10.47, 33.62], [-1.62, 11.49, 33.42], [-3.49, 10.49, 33.23], [-3.07, 7.8, 32.48], [0.61, 8.94, 32.32], [-0.47, 12.43, 31.87], [-1.37, 9.93, 31.78], [-2.63, 8.86, 31.13], [1.69, 12.64, 30.56], [0.87, 9.89, 30.44], [-0.3, 11.57, 30.05], [-2.14, 7.74, 29.83], [-1.74, 10.38, 29.11], [-3.94, 6.39, 28.77], [0.45, 12.4, 28.36], [0.27, 9.96, 27.36], [-1.23, 8.79, 28.05], [-3.12, 8.16, 27.47], [-0.73, 7.84, 45.26], [-1.7, 6.76, 44.35], [2.23, 9.83, 44.18], [1.53, 7.25, 44.03], [0.43, 3.65, 43.71], [-1.42, 5.13, 43.78], [-1.25, 2.55, 42.76], [2.45, 11.47, 42.6], [0.68, 5.27, 42.25], [1.07, 7.83, 41.61], [-0.78, 6.29, 41.28], [-1.99, 4.66, 40.97], [2.83, 9.91, 40.78], [1.51, 3.71, 40.24], [0.25, 4.82, 39.64], [-0.56, 7.32, 39.56], [-1.78, 3.78, 39.08], [1.9, 7.81, 38.85], [2.34, 10.47, 38.16], [0.48, 6.32, 37.96], [-1.39, 5.33, 37.77], [-0.96, 2.66, 37.07], [-2.89, 6.36, 36.82], [1.52, 7.31, 36.35], [0.71, 4.79, 36.28], [-0.58, 3.72, 35.69], [-1.85, 4.82, 35.11], [2.96, 9.91, 35.02], [1.74, 6.37, 34.54], [-0.19, 7.81, 34.32], [0.24, 5.31, 33.62], [-1.62, 6.32, 33.42], [-3.49, 5.33, 33.23], [2.57, 10.4, 32.45], [0.66, 3.78, 32.3], [-0.55, 7.29, 31.83], [-1.39, 4.85, 31.62], [-2.67, 3.74, 31.08], [1.67, 7.23, 30.66], [0.85, 4.65, 30.47], [-0.34, 6.26, 30.02], [3.44, 10.51, 29.66], [-1.91, 5.51, 28.52], [2.1, 8.74, 29.17], [0.27, 7.69, 28.71], [0.7, 5.23, 28.03], [-0.76, 4.18, 27.44], [2.7, 8.73, 27.33], [-0.73, 2.67, 45.26], [3.92, 9.34, 44.35], [2.23, 4.66, 44.18], [-4.08, 9.83, 44.03], [0.43, 13.97, 43.71], [4.19, 7.71, 43.78], [-1.25, 12.88, 42.76], [2.45, 6.31, 42.6], [-4.93, 7.85, 42.25], [1.07, 2.66, 41.61], [-0.78, 1.13, 41.28], [3.62, 7.25, 40.97], [2.83, 4.74, 40.78], [-4.1, 6.29, 40.24], [0.25, 15.14, 39.64], [-0.56, 2.16, 39.56], [3.84, 6.37, 39.08], [-3.71, 10.39, 38.85], [2.34, 5.31, 38.16], [0.48, 1.16, 37.96], [4.22, 7.91, 37.77], [-0.96, 12.99, 37.07], [2.72, 8.95, 36.82], [-4.09, 9.89, 36.35], [-4.9, 7.37, 36.28], [-0.58, 14.04, 35.69], [3.77, 7.4, 35.11], [2.96, 4.74, 35.02], [-3.87, 8.95, 34.54], [-0.19, 2.65, 34.32], [-5.37, 7.89, 33.62], [3.99, 8.9, 33.42], [2.13, 7.91, 33.23], [2.55, 5.17, 32.52], [0.65, 14.15, 32.25], [-0.55, 2.15, 31.78], [4.27, 7.2, 32.02], [3.05, 6.26, 31.19], [-3.88, 9.95, 30.52], [-4.82, 7.37, 30.35], [-0.29, 1.42, 29.89], [3.49, 5.1, 29.93], [3.85, 7.91, 29.58], [2.12, 3.9, 28.85], [0.28, 2.66, 28.3], [0.25, 14.69, 27.57], [-0.7, 13.06, 26.67], [3.22, 4.5, 27.31]], "largest_force_eV_per_A": 0.053}, "notes_on_the_results": {"warnings": ["Alone, the slab of Si₃N₄ has states deep in its gap, as a face that isn't fully reconstructed does. Its bare levels, the dipole and the work may therefore be far from a real surface's, and so may the line-up where the crystals hardly bond.", "The slab of Zr₃GeO₈ carries a field, by which its levels are put 0.17 eV lower at the interface than in its middle. The values are less sure for that.", "Zr₃GeO₈'s bare levels, and so the dipole, are those of its partly filled plane, and may be far from a real surface's. So may the line-up, where the crystals hardly bond.", "The joined cell has rearranged, moving an atom of Zr in Zr₃GeO₈ by 1.7 Å, and another search could end elsewhere.", "The crystals have begun to react or mix, and the values include that. These atoms have lost at least half of their shortest bonds to their own crystal, and are bonded to the other: 1 O of Zr₃GeO₈ (from Zr to Si)."]}, "run_times": ["structure search with the learned potential PET-MAD and D3 (312 atoms): 2,788 s on 16 vCPUs (AMD EPYC).", "r²SCAN+rVV10 potentials and edges of a bulk crystal in our DFT code, 2 runs (12 to 28 atoms): 8 to 9 s each on 16 vCPUs (AMD EPYC, Intel Xeon).", "HSE06 band edges of a bulk crystal in our DFT code, 2 runs (12 to 28 atoms): 12 to 13 s each on 16 vCPUs (AMD EPYC).", "r²SCAN+rVV10 relaxation of a slab in our DFT code, 7 runs (144 to 312 atoms): 81 to 3,135 s each on 16 vCPUs (AMD EPYC, Intel Xeon).", "r²SCAN+rVV10 single point of a slab in our DFT code, 3 runs (312 atoms): 282 to 788 s each on 60 vCPUs (AMD EPYC, Intel Xeon).", "r²SCAN+rVV10 single point of a slab in our DFT code, 4 runs (144 to 168 atoms): 94 to 184 s each on 16 vCPUs (AMD EPYC)."]}